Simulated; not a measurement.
{"material": "P6₃/mmc Ti(10-10) on P-4m2 Si₃Ge(210) [diamond structure (310)]", "family": "metals on semiconductors and insulators", "design": {"substrate": "Si3Ge", "film": "Ti", "fit": 1}, "method": "One abrupt interface between two stoichiometric slabs in vacuum, at 0 K, with the film strained to the substrate. Indices are on the axes of each space group's standard setting. Each crystal was relaxed beforehand in r²SCAN+rVV10 in VASP. The learned potential PET-MAD ranked its faces and endings, and with D3 chose the arrangement, and but for magnetic metals and some other magnets set the film's thinning and inner displacements and each slab's far face, which DFT holds as they are. r²SCAN+rVV10 in our DFT code (PAW, 480 eV, dipole correction) relaxed up to 6 Å on each side of the interface, and the same atoms of each slab alone, for up to three pairs of endings. The values are those of the pair with the highest work of separation less the cost of its two cuts, which is the potential's less what the bare slabs gain in DFT. Band edges are those of the unstrained bulk crystals in HSE06, plus any spin–orbit shift from r²SCAN in VASP, lined up by the atoms' potentials in each slab's middle, and followed to the interface along any field there.", "check_against_measurements": {"summary": "The barriers were compared with published measurements on 249 pairs, whatever face was measured and with a pair's two barriers related by its measured gap, and were 0.45 eV off for electrons and 0.53 for holes (root mean square), with the largest misses on wide gaps. Their differences between two substrates under one metal beat predicting none, though for electrons only narrowly without the gaps of over 5 eV, but those between two metals on one substrate didn't: they were 0.44 eV off against 0.38, though 70% of those measured at 0.2 eV or more had the right sign. The works were compared with those of 62 pairs, mostly from liquid drops on ceramics or glass and then raised by 28% (the median by which the solid metals' calculated surface energies exceed their liquids' measured surface tensions), and were 0.76 J/m² too high on average, most of all on nitrides, SiC and diamond, and their differences were worse than predicting none (1.04 against 0.54 J/m²). The dipole is unchecked. Where two metals' barriers were calculated to differ by 0.65 eV or more, the measured difference was typically a third of that, so a ranking of metals is the calculation's, and may not hold in real contacts. The 25 electron barriers that were calculated at 0.6 eV or less, with 1.5 eV or more for holes, were 0.5 eV too low on average. About a fifth of the library was added after this comparison: most of its magnets, ordered alloys and semimetals, every crystal of over 24 atoms, and those with Pr, Nd or a noble gas. Eleven electron barriers with those metals, seven of them Cr's, were then 0.77 eV off, or 0.43 without Cr on BN, which was 2.2 eV too low. Three more were stopped unfinished.", "properties": {"electron barrier": {"bar": "missed, with an error in a change of substrate of 0.63 eV, against a bar of 0.40 and 1.31 for predicting no change", "least_change_taken_as_resolved": "0.65 eV"}, "hole barrier": {"bar": "missed, with an error in a change of substrate of 0.80 eV, against a bar of 0.40 and 1.71 for predicting no change", "least_change_taken_as_resolved": "0.8 eV"}}, "failed": {"a barrier's change between two metals on one substrate": "an error of 0.44 eV, against a bar of 0.40 and 0.38 for predicting no change", "work of separation": "an error in a change of 1.04 J/m², against a bar of 0.45 and 0.54 for predicting no change"}}, "known_limit": "Against measurements of liquid metals on crystals with a gap, this method's works of separation did worse than predicting no change. They are those of ideal, clean faces, and can be many times the measured ones, above all on diamond, SiC and nitrides.", "warnings": ["Under this face, Si₃Ge's ordered cell has planes with unlike shares of Si and Ge, where a random alloy's are alike. So its bare levels and the values belong to this ordering and ending, and needn't be the alloy's.", "Si₃Ge is a small ordered cell, which stands for a crystal whose mixed atoms are usually disordered. Its gap and band edges may differ from a random one's by a few tenths of an eV.", "Nothing tests how far the two crystals would react in time, or whether this interface could be grown. Other faces, endings or oxygen contents can give very different values."], "caution": "Some of these results are doubtful; see the notes after them.", "substrate": {"formula": "Si3Ge", "space_group": "P-4m2", "lattice_lengths_A": [3.868, 3.868, 5.496], "face": "(210)", "cells_in_the_ending": 1, "outer_planes_before_relaxing": "Si, SiGe at 0.9 Å, Si₂ at 1.7 Å, SiGe at 2.6 Å (the cut goes through a plane of Si₂, and leaves it partly filled, with Si)", "on_the_relaxed_bare_face": "each element's outermost atom lies at a depth of 0.0 Å for Ge and 0.2 Å for Si", "hse06_gap_eV": 0.82, "r2scan_rvv10_gap_without_spin_orbit_coupling_eV": 0.47, "spin_orbit_coupling_included": true, "bare_ionisation_energy_eV": 5.07, "bare_electron_affinity_eV": 4.24}, "film": {"formula": "Ti", "space_group": "P6_3/mmc", "lattice_lengths_A": [2.93, 2.93, 4.638], "face": "(10-10)", "cells_in_the_ending": 1, "outer_planes_before_relaxing": "Ti, Ti at 0.8 Å, Ti at 2.5 Å", "note": "The lattice lengths are the unstrained crystal's, and the bare levels the strained film's.", "bare_work_function_eV": 3.97}, "fit": "7 cells of Ti(10-10) on 2 of Si₃Ge(210), with [1-21-3] along [001], in 95.1 Å² and 186 atoms; the film is strained by +0.2% and −0.2% in the plane and +0.3% along its normal", "values": {"electron_barrier_eV": 0.35, "hole_barrier_eV": 0.48, "work_of_separation_J_per_m2": 3.94, "shortest_distance_across_A": 2.42, "interface_dipole_eV": -0.62}, "standard_errors": {}, "definitions": {"electron_barrier_eV": "The substrate's conduction edge less the Fermi level.", "hole_barrier_eV": "The Fermi level less the substrate's valence edge.", "work_of_separation_J_per_m2": "The energy to part the interface into two relaxed slabs, with the film still strained.", "shortest_distance_across_A": "The shortest distance between an atom of the substrate and one of the film.", "interface_dipole_eV": "How far joining raises the film's levels against the substrate's, from where a common vacuum level puts them."}, "search": ["the learned potential PET-MAD, with D3's dispersion, relaxed 32 placings, and has a work of separation of 4.04 J/m² for this one", "Si₃Ge ends, before relaxing and in one cell of its face, in Si, SiGe at 0.9 Å, Si₂ at 1.7 Å, SiGe at 2.6 Å (the cut goes through a plane of Si₂, and leaves it partly filled, with Si)", "Ti ends, before relaxing and in one cell of its face, in Ti, Ti at 0.8 Å, Ti at 2.5 Å", "Si₃Ge's indices are on its ordered cell's axes, and its (210) is the (310) face of its parent diamond structure", "the far face of Si₃Ge, away from the interface, is capped with hydrogen, which the count of atoms includes"], "other_endings": [], "bonding": "shortest distance across 2.42 Å (Ti–Si, the film's atom first); contacts within 1.17 times their covalent radii and 0.7 Å of both atoms' shortest: Ti–Si 36.8 per nm² at 2.42–3.13 Å, Ti–Ge 9.5 per nm² at 2.57–3.04 Å", "structure": {"cell_A": [[5.496, 0.0, 0.0], [0.0, 17.299, 0.0], [0.0, 0.0, 48.0]], "symbols": "Si Ge Si Si Si Ge Si Si Si Ge Si Si Si Ge Si Si Si Ge Si Si Si Ge Si Si Si Ge Si Si Si Ge Si Si Si Ge Si Si Si Ge Si Si Si Ge Si Si Si Ge Si Si Si Ge Si Si H H H H H H Si Ge Si Si Si Ge Si Si Si Ge Si Si Si Ge Si Si Si Ge Si Si Si Ge Si Si Si Ge Si Si Si Ge Si Si Si Ge Si Si Si Ge Si Si Si Ge Si Si Si Ge Si Si Si Ge Si Si H H H H H H Ti Ti Ti Ti Ti Ti Ti Ti Ti Ti Ti Ti Ti Ti Ti Ti Ti Ti Ti Ti Ti Ti Ti Ti Ti Ti Ti Ti Ti Ti Ti Ti Ti Ti Ti Ti Ti Ti Ti Ti Ti Ti Ti Ti Ti Ti Ti Ti Ti Ti Ti Ti Ti Ti Ti Ti Ti Ti Ti Ti Ti Ti Ti Ti Ti Ti Ti Ti Ti Ti", "substrate_atoms": 116, "positions_from_the_learned_potential_A": [[2.99, 4.6, 7.68], [0.11, 1.83, 8.53], [1.39, 6.06, 8.57], [2.69, 7.75, 9.5], [4.09, 3.45, 9.4], [5.5, 5.16, 10.28], [1.4, 0.88, 10.29], [2.75, 2.6, 11.14], [4.1, 6.9, 11.17], [5.49, 0.0, 12.01], [1.41, 4.33, 12.02], [2.75, 6.05, 12.89], [4.08, 1.73, 12.88], [0.0, 3.46, 13.75], [1.4, 7.78, 13.75], [2.75, 0.86, 14.61], [4.09, 5.19, 14.61], [0.0, 6.92, 15.48], [1.4, 2.59, 15.48], [2.75, 4.32, 16.34], [4.09, 0.0, 16.34], [0.0, 1.73, 17.21], [1.4, 6.05, 17.21], [2.75, 7.78, 18.07], [4.09, 3.46, 18.07], [0.0, 5.19, 18.94], [1.4, 0.86, 18.94], [2.75, 2.59, 19.8], [4.09, 6.92, 19.8], [0.0, 0.0, 20.67], [1.4, 4.32, 20.67], [2.75, 6.05, 21.53], [4.09, 1.73, 21.53], [0.0, 3.46, 22.4], [1.4, 7.78, 22.4], [2.75, 0.86, 23.26], [4.09, 5.19, 23.26], [0.0, 6.92, 24.13], [1.4, 2.59, 24.13], [2.72, 4.34, 24.98], [4.09, 17.26, 25.01], [0.0, 1.72, 25.83], [1.4, 6.06, 25.92], [2.71, 7.87, 26.74], [4.04, 3.41, 26.68], [5.42, 5.12, 27.6], [1.43, 0.78, 27.53], [2.73, 2.56, 28.44], [2.3, 6.58, 29.3], [5.11, 17.21, 28.81], [1.44, 4.33, 29.37], [4.82, 2.15, 29.55], [4.03, 5.46, 7.04], [2.48, 3.71, 6.61], [4.93, 0.76, 7.69], [1.05, 2.55, 7.58], [0.54, 6.64, 7.49], [3.54, 8.23, 8.38], [2.99, 13.25, 7.68], [0.11, 10.48, 8.53], [1.39, 14.71, 8.57], [2.69, 16.4, 9.5], [4.09, 12.1, 9.4], [5.5, 13.81, 10.28], [1.4, 9.53, 10.29], [2.75, 11.25, 11.14], [4.1, 15.55, 11.17], [5.49, 8.65, 12.01], [1.41, 12.98, 12.02], [2.75, 14.7, 12.89], [4.08, 10.38, 12.88], [0.0, 12.11, 13.75], [1.4, 16.43, 13.75], [2.75, 9.51, 14.61], [4.09, 13.84, 14.61], [0.0, 15.57, 15.48], [1.4, 11.24, 15.48], [2.75, 12.97, 16.34], [4.09, 8.65, 16.34], [0.0, 10.38, 17.21], [1.4, 14.7, 17.21], [2.75, 16.43, 18.07], [4.09, 12.11, 18.07], [0.0, 13.84, 18.94], [1.4, 9.51, 18.94], [2.75, 11.24, 19.8], [4.09, 15.57, 19.8], [0.0, 8.65, 20.67], [1.4, 12.97, 20.67], [2.75, 14.7, 21.53], [4.09, 10.38, 21.53], [0.0, 12.11, 22.4], [1.4, 16.43, 22.4], [2.75, 9.51, 23.26], [4.09, 13.84, 23.26], [0.0, 15.57, 24.13], [1.4, 11.24, 24.13], [2.73, 13.0, 24.97], [4.07, 8.67, 24.99], [0.05, 10.33, 25.91], [1.37, 14.71, 25.85], [2.76, 16.34, 26.72], [4.21, 12.18, 26.6], [5.49, 13.95, 27.66], [1.26, 9.41, 27.85], [2.81, 11.24, 28.12], [3.54, 15.27, 28.69], [4.44, 7.4, 28.35], [1.66, 13.28, 29.36], [4.38, 10.06, 29.46], [4.03, 14.11, 7.04], [2.48, 12.36, 6.61], [4.93, 9.41, 7.69], [1.05, 11.2, 7.58], [0.54, 15.29, 7.49], [3.54, 16.88, 8.38], [1.83, 5.47, 41.39], [4.58, 5.46, 40.58], [1.05, 4.25, 39.0], [3.8, 4.24, 38.17], [1.84, 5.48, 36.49], [4.59, 5.48, 35.64], [1.13, 4.26, 33.98], [3.86, 4.42, 33.13], [1.85, 5.66, 31.59], [4.52, 5.44, 30.23], [3.4, 7.94, 41.39], [0.65, 7.93, 40.58], [2.62, 6.72, 39.0], [5.37, 6.71, 38.17], [3.41, 7.95, 36.49], [0.66, 7.95, 35.64], [2.58, 6.76, 34.01], [5.23, 6.86, 32.85], [3.33, 8.13, 31.09], [0.56, 8.18, 30.26], [4.97, 10.41, 41.39], [2.22, 10.4, 40.58], [4.19, 9.19, 39.0], [1.44, 9.19, 38.17], [4.98, 10.42, 36.49], [2.23, 10.42, 35.64], [4.21, 9.22, 34.04], [1.52, 9.19, 32.93], [4.92, 10.44, 31.78], [1.7, 10.68, 30.27], [2.62, 15.36, 41.39], [5.36, 15.35, 40.58], [1.84, 14.13, 39.0], [4.58, 14.13, 38.17], [2.63, 15.36, 36.49], [5.37, 15.36, 35.64], [1.82, 14.1, 34.03], [4.51, 14.08, 33.01], [2.77, 15.11, 31.15], [0.1, 15.22, 30.37], [1.05, 12.89, 41.39], [3.79, 12.88, 40.58], [0.27, 11.66, 39.0], [3.01, 11.66, 38.17], [1.06, 12.89, 36.49], [3.8, 12.89, 35.64], [0.28, 11.64, 34.09], [3.0, 11.68, 33.04], [1.04, 12.94, 31.72], [4.28, 12.67, 30.01], [4.19, 0.53, 41.39], [1.44, 0.52, 40.58], [3.41, 16.6, 39.0], [0.66, 16.6, 38.17], [4.2, 0.54, 36.49], [1.45, 0.54, 35.64], [3.46, 16.57, 33.96], [0.78, 16.45, 32.91], [4.32, 0.43, 31.49], [1.62, 0.6, 30.35], [0.26, 3.0, 41.39], [3.01, 2.99, 40.58], [4.98, 1.77, 39.0], [2.23, 1.77, 38.17], [0.27, 3.01, 36.49], [3.02, 3.01, 35.64], [4.92, 1.77, 33.92], [2.16, 1.61, 33.11], [0.33, 3.16, 31.57], [3.02, 3.01, 31.04]], "relaxed_positions_A": [[2.99, 4.6, 7.68], [0.11, 1.83, 8.53], [1.39, 6.06, 8.57], [2.69, 7.75, 9.5], [4.09, 3.45, 9.4], [5.5, 5.16, 10.28], [1.4, 0.88, 10.29], [2.75, 2.6, 11.14], [4.1, 6.9, 11.17], [5.49, 0.0, 12.01], [1.41, 4.33, 12.02], [2.75, 6.05, 12.89], [4.08, 1.73, 12.88], [0.0, 3.46, 13.75], [1.4, 7.78, 13.75], [2.75, 0.86, 14.61], [4.09, 5.19, 14.61], [0.0, 6.92, 15.48], [1.4, 2.59, 15.48], [2.75, 4.32, 16.34], [4.09, 0.0, 16.34], [0.0, 1.73, 17.21], [1.4, 6.05, 17.21], [2.75, 7.78, 18.07], [4.09, 3.46, 18.07], [0.0, 5.19, 18.94], [1.4, 0.86, 18.94], [2.75, 2.59, 19.8], [4.09, 6.92, 19.8], [0.0, 0.0, 20.67], [1.4, 4.32, 20.67], [2.75, 6.05, 21.53], [4.09, 1.73, 21.53], [0.0, 3.46, 22.4], [1.4, 7.78, 22.4], [2.75, 0.86, 23.26], [4.09, 5.19, 23.26], [0.0, 6.92, 24.13], [1.4, 2.59, 24.13], [2.72, 4.35, 24.98], [4.1, 17.25, 25.01], [-0.01, 1.71, 25.81], [1.39, 6.07, 25.93], [2.72, 7.88, 26.73], [4.04, 3.4, 26.67], [5.42, 5.1, 27.62], [1.43, 0.8, 27.48], [2.69, 2.6, 28.44], [2.21, 6.6, 29.39], [5.11, 17.2, 28.73], [1.38, 4.33, 29.42], [4.78, 2.07, 29.6], [4.03, 5.46, 7.04], [2.48, 3.71, 6.61], [4.93, 0.76, 7.69], [1.05, 2.55, 7.58], [0.54, 6.64, 7.49], [3.54, 8.23, 8.38], [2.99, 13.25, 7.68], [0.11, 10.48, 8.53], [1.39, 14.71, 8.57], [2.69, 16.4, 9.5], [4.09, 12.1, 9.4], [5.5, 13.81, 10.28], [1.4, 9.53, 10.29], [2.75, 11.25, 11.14], [4.1, 15.55, 11.17], [5.49, 8.65, 12.01], [1.41, 12.98, 12.02], [2.75, 14.7, 12.89], [4.08, 10.38, 12.88], [0.0, 12.11, 13.75], [1.4, 16.43, 13.75], [2.75, 9.51, 14.61], [4.09, 13.84, 14.61], [0.0, 15.57, 15.48], [1.4, 11.24, 15.48], [2.75, 12.97, 16.34], [4.09, 8.65, 16.34], [0.0, 10.38, 17.21], [1.4, 14.7, 17.21], [2.75, 16.43, 18.07], [4.09, 12.11, 18.07], [0.0, 13.84, 18.94], [1.4, 9.51, 18.94], [2.75, 11.24, 19.8], [4.09, 15.57, 19.8], [0.0, 8.65, 20.67], [1.4, 12.97, 20.67], [2.75, 14.7, 21.53], [4.09, 10.38, 21.53], [0.0, 12.11, 22.4], [1.4, 16.43, 22.4], [2.75, 9.51, 23.26], [4.09, 13.84, 23.26], [0.0, 15.57, 24.13], [1.4, 11.24, 24.13], [2.75, 12.99, 24.98], [4.09, 8.69, 24.99], [0.06, 10.35, 25.95], [1.38, 14.71, 25.84], [2.78, 16.33, 26.77], [4.22, 12.2, 26.65], [5.58, 13.98, 27.7], [1.25, 9.38, 27.89], [2.74, 11.26, 28.11], [3.34, 15.41, 28.9], [4.35, 7.34, 28.41], [1.68, 13.18, 29.41], [4.28, 10.05, 29.48], [4.03, 14.11, 7.04], [2.48, 12.36, 6.61], [4.93, 9.41, 7.69], [1.05, 11.2, 7.58], [0.54, 15.29, 7.49], [3.54, 16.88, 8.38], [1.78, 5.44, 41.46], [4.53, 5.43, 40.65], [1.01, 4.22, 39.06], [3.75, 4.22, 38.24], [1.79, 5.45, 36.55], [4.54, 5.45, 35.71], [1.07, 4.23, 34.03], [3.81, 4.3, 33.2], [1.84, 5.61, 31.68], [4.45, 5.43, 30.31], [3.35, 7.92, 41.46], [0.61, 7.91, 40.65], [2.58, 6.69, 39.06], [5.32, 6.69, 38.24], [3.37, 7.92, 36.55], [0.62, 7.92, 35.71], [2.56, 6.69, 34.08], [5.17, 6.8, 32.9], [3.27, 8.13, 31.14], [0.48, 8.2, 30.3], [4.92, 10.39, 41.46], [2.18, 10.38, 40.65], [4.15, 9.16, 39.06], [1.4, 9.16, 38.24], [4.94, 10.39, 36.55], [2.19, 10.39, 35.71], [4.19, 9.2, 34.05], [1.48, 9.17, 33.01], [4.89, 10.47, 31.79], [1.7, 10.63, 30.33], [2.57, 15.33, 41.46], [5.32, 15.32, 40.65], [1.79, 14.1, 39.06], [4.54, 14.1, 38.24], [2.58, 15.34, 36.55], [5.33, 15.34, 35.71], [1.77, 14.07, 34.08], [4.49, 14.09, 33.26], [2.82, 14.94, 31.27], [0.19, 15.22, 30.27], [1.0, 12.86, 41.46], [3.75, 12.85, 40.65], [0.22, 11.63, 39.06], [2.97, 11.63, 38.24], [1.01, 12.86, 36.55], [3.76, 12.86, 35.71], [0.24, 11.6, 34.12], [2.95, 11.71, 33.06], [0.81, 12.95, 31.74], [4.34, 12.69, 29.74], [4.14, 0.5, 41.46], [1.39, 0.49, 40.65], [3.36, 16.57, 39.06], [0.61, 16.57, 38.24], [4.15, 0.51, 36.55], [1.4, 0.51, 35.71], [3.4, 16.58, 34.02], [0.77, 16.39, 32.85], [4.28, 0.32, 31.49], [1.6, 0.59, 30.36], [0.21, 2.97, 41.46], [2.96, 2.96, 40.65], [4.93, 1.75, 39.06], [2.18, 1.74, 38.24], [0.22, 2.98, 36.55], [2.97, 2.98, 35.71], [4.9, 1.71, 33.99], [2.16, 1.62, 33.15], [0.29, 3.05, 31.62], [2.97, 2.99, 31.0]], "largest_force_eV_per_A": 0.109}, "notes_on_the_results": {"warnings": ["Alone, the slab of Si₃Ge has states deep in its gap, as a face that isn't fully reconstructed does. Its bare levels, the dipole and the work may therefore be far from a real surface's, and so may the line-up where the crystals hardly bond.", "The joined cell has rearranged, moving an atom of Si in Si₃Ge by 2.1 Å, and another search could end elsewhere."]}, "run_times": ["structure search with the learned potential PET-MAD and D3 (186 atoms): 353 s on 16 vCPUs (Intel Xeon).", "r²SCAN+rVV10 potentials and edges of a bulk crystal in our DFT code (4 atoms): 4 s on 16 vCPUs (AMD EPYC).", "HSE06 band edges of a bulk crystal in our DFT code (4 atoms): 7 s on 16 vCPUs (AMD EPYC).", "r²SCAN+rVV10 relaxation of a slab in our DFT code, 3 runs (70 to 186 atoms): 265 to 3,415 s each on 16 vCPUs (Intel Xeon).", "r²SCAN+rVV10 single point of a slab in our DFT code (186 atoms): 195 s on 60 vCPUs (Intel Xeon).", "r²SCAN+rVV10 single point of a slab in our DFT code, 2 runs (70 to 116 atoms): 102 to 149 s each on 16 vCPUs (Intel Xeon)."]}